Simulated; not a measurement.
{"formula": "Ba2(Se2O5)(SeO3)", "space_group": "P-1", "property": "effective masses", "method": {"name": "r²SCAN without spin–orbit coupling or phonons, as the bare bands' conductivity masses, averaged over each edge's carriers at 300 K", "program": "The DFT code and BoltzTraP2 26.3.1"}, "notes": ["A carrier's mass is the harmonic mean over directions.", "The distance to the next band is the least at one k-point, among the states within 0.1 eV of the edge.", "Coordinates of k are in the reciprocal axes of the conventional cell.", "The remaining notes are on the crystal's structure and ground state.", "The gap in r²SCAN is typically 20 to 30% too narrow, by our tests."], "caution": "Some of these results are doubtful; see the notes after them.", "values": {"electron_mass_mₑ": 3.7, "electron_masses_by_direction_mₑ": {"at 4° from [101]": 1.5, "at 9° from [110]": 12, "at 16° from [1−1−1]": 18}, "electron_density_of_states_mass_mₑ": 6.3, "effective_density_of_conduction_states_at_300_K_per_cm3": 4e+20, "conduction_bottom_at": "near k = (−0.12, 0.28, 0.16)", "distance_to_the_next_conduction_band_eV": 0.49, "hole_mass_mₑ": 9.7, "hole_masses_by_direction_mₑ": {"at 22° from [110]": 4.4, "at 19° from [101]": 19, "at 10° from [1−1−1]": 35}, "hole_density_of_states_mass_mₑ": 9.7, "effective_density_of_valence_states_at_300_K_per_cm3": 7.6e+20, "valence_top_at": "zone-boundary point k = (0.5, −0.5, 0)", "distance_to_the_next_valence_band_eV": 0.0}, "structure": {"cell": {"a": 5.929, "b": 9.004, "c": 9.811, "alpha": 94.48, "beta": 95.78, "gamma": 105.14}, "sites": [["Ba", "2i", 0.1732, 0.3079, 0.0262], ["Ba", "2i", 0.2625, 0.543, 0.6465], ["Se", "2i", 0.1415, 0.1563, 0.3981], ["Se", "2i", 0.3395, 0.945, 0.836], ["Se", "2i", 0.3536, 0.6794, 0.2446], ["O", "2i", -0.1061, 0.0204, 0.2919], ["O", "2i", 0.0192, 0.2875, 0.4653], ["O", "2i", 0.0724, 0.5791, 0.1798], ["O", "2i", 0.2368, 0.7575, 0.855], ["O", "2i", 0.2681, 0.0347, 0.9728], ["O", "2i", 0.3027, 0.2431, 0.2818], ["O", "2i", 0.4001, 0.6173, 0.4001], ["O", "2i", 0.509, 0.5823, 0.1491]], "relaxed_in": "r²SCAN", "starting_structure": "a guess, made by putting other elements into another crystal's structure, and relaxing or resizing it with learned potentials"}, "ground_state": {"method": "r²SCAN", "program": "dft", "energy_above_hull_meV_per_atom": 31, "magnetic_order": "none"}, "notes_on_the_results": {"notes": ["The remaining notes are on the crystal's structure and ground state.", "The crystal's relaxation moved far from the starting structure."], "on_the_method": {"known_error": "We have no test on bands as narrow as its electrons' and holes', whose masses depend strongly on the functional, and whose real carriers often hop as small polarons."}}, "run_times": {"this_property": ["r²SCAN single point with band energies, 6 runs (26 atoms, 24 k-points): from 8 s (bands at 1 k-point) to 67 s (bands at 320 k-points) on 16 vCPUs (AMD EPYC), summing to 3.8 min.", "BoltzTraP2, band interpolation and Boltzmann transport (26 atoms, 5 bands, 582 irreducible k-points): 5 s on 4 vCPUs (AMD EPYC).", "Together these used 61 vCPU-minutes."]}}